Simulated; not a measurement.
{"series": "Reactions of TaHF4 in the gas: exchange at Ta–F", "what_changes": "the other molecule", "about": "These values are gathered from the members' own records, and the series may have further members that aren't given here. A pair of members is compared in the methods that have both. The methods disagree on it if two put it in opposite orders, each by more than any stated margin, and it's otherwise too close to tell if one is within that margin. Signs are counted likewise. A percentage is null where the mean size is within the margin. Agreement between methods doesn't show that they're right.", "quantities": [{"quantity": "the reaction's enthalpy at 298 K, in kJ/mol", "methods_and_checks": ["Single points in def2-TZVPD in PySCF, on ωB97X-D3(BJ) structures (or in a few cases ωB97X-V's) that the learned potential OrbMol-v2 proposed, with harmonic thermal terms. Each is one reaction of free molecules in the gas, which was listed by rule, and the pair may react faster in another way. Against measurements on small molecules, ωB97M-V missed three of our five marks. Its reaction enthalpies are off by 7 kJ/mol on average (8%) in 27 cases with no transition metal, which passed, and by 20 (24%) in 14 with one, which missed. Its 16 rates of abstraction are off threefold on average, which passed. Its 12 other rates are off twentyfold, and their changes between like cases by 106%, which missed. The worst are its only two of transition metals: Ti(NMe2)4 with NH3 is ten million times too slow, for no known reason, and Fe(CO)4 with H2, which changes spin, 20,000 times too fast. Its 20 activation energies are off by 7 kJ/mol (42%), which missed. In that order CCSD(T), which lacks that Ti case, is off by 6%, 16%, elevenfold, eightfold and 21%. Four more cases have no calculated rate. Nearly all the rates are of silanes and germanes, and none is of Mo, W, Ru, Rh or Ir, nor of an exchange between centres, a silylation, an addition to an oxo or a transfer of O."], "members": [{"member": "TaHF4 + AlH3 → TaH2F3 + AlH2F", "note": "Its own record has doubts.", "ωB97M-V": -2.0, "PW6B95-D3(BJ)": -2.8, "PBE0-D3(BJ)": -0.5, "r²SCAN-D4": 3.4}, {"member": "TaHF4 + BH3 → TaH2F3 + BH2F", "note": "Its own record has doubts.", "ωB97M-V": 36.1, "PW6B95-D3(BJ)": 31.8, "PBE0-D3(BJ)": 33.3, "r²SCAN-D4": 42.3}, {"member": "TaHF4 + H2 → TaH2F3 + HF", "ωB97M-V": 174.6, "PW6B95-D3(BJ)": 175.2, "PBE0-D3(BJ)": 168.6, "r²SCAN-D4": 188.4}, {"member": "TaHF4 + SiH4 → TaH2F3 + SiH3F", "ωB97M-V": 61.9, "PW6B95-D3(BJ)": 62.3, "PBE0-D3(BJ)": 64.9, "r²SCAN-D4": 70.6}], "agreement": {"margin": 4.0, "all methods": {"on_each_member's_sign": {"agree": 3, "disagree": 0, "too_close_to_tell": 1}, "on_each_pair's_order": {"agree": 6, "disagree": 0}}, "PW6B95-D3(BJ) against ωB97M-V": {"on_each_member's_sign": {"agree": 3, "disagree": 0, "too_close_to_tell": 1}, "on_each_pair's_order": {"agree": 6, "disagree": 0}, "mean_difference": -1.03, "mean_absolute_difference_as_percent_of_the_mean_size": 2.2, "mean_absolute_difference_in_changes_between_members_as_percent_of_their_mean_size": 2.9}, "PBE0-D3(BJ) against ωB97M-V": {"on_each_member's_sign": {"agree": 3, "disagree": 0, "too_close_to_tell": 1}, "on_each_pair's_order": {"agree": 6, "disagree": 0}, "mean_difference": -1.07, "mean_absolute_difference_as_percent_of_the_mean_size": 4.8, "mean_absolute_difference_in_changes_between_members_as_percent_of_their_mean_size": 5.6}, "r²SCAN-D4 against ωB97M-V": {"on_each_member's_sign": {"agree": 3, "disagree": 0, "too_close_to_tell": 1}, "on_each_pair's_order": {"agree": 6, "disagree": 0}, "mean_difference": 8.53, "mean_absolute_difference_as_percent_of_the_mean_size": 12.4, "mean_absolute_difference_in_changes_between_members_as_percent_of_their_mean_size": 5.0}}}, {"quantity": "the enthalpy of the fastest path's highest saddle over the free reactants at 298 K, in kJ/mol", "methods_and_checks": ["Single points in def2-TZVPD in PySCF, on ωB97X-D3(BJ) structures (or in a few cases ωB97X-V's) that the learned potential OrbMol-v2 proposed, with harmonic thermal terms. Each is one reaction of free molecules in the gas, which was listed by rule, and the pair may react faster in another way. Against measurements on small molecules, ωB97M-V missed three of our five marks. Its reaction enthalpies are off by 7 kJ/mol on average (8%) in 27 cases with no transition metal, which passed, and by 20 (24%) in 14 with one, which missed. Its 16 rates of abstraction are off threefold on average, which passed. Its 12 other rates are off twentyfold, and their changes between like cases by 106%, which missed. The worst are its only two of transition metals: Ti(NMe2)4 with NH3 is ten million times too slow, for no known reason, and Fe(CO)4 with H2, which changes spin, 20,000 times too fast. Its 20 activation energies are off by 7 kJ/mol (42%), which missed. In that order CCSD(T), which lacks that Ti case, is off by 6%, 16%, elevenfold, eightfold and 21%. Four more cases have no calculated rate. Nearly all the rates are of silanes and germanes, and none is of Mo, W, Ru, Rh or Ir, nor of an exchange between centres, a silylation, an addition to an oxo or a transfer of O."], "members": [{"member": "TaHF4 + H2 → TaH2F3 + HF", "ωB97M-V": 157.3, "PW6B95-D3(BJ)": 159.3, "PBE0-D3(BJ)": 148.2, "r²SCAN-D4": 153.8}, {"member": "TaHF4 + SiH4 → TaH2F3 + SiH3F", "ωB97M-V": 78.8, "PW6B95-D3(BJ)": 75.0, "PBE0-D3(BJ)": 77.6, "r²SCAN-D4": 77.4}], "agreement": {"margin": 4.0, "all methods": {"on_each_member's_sign": {"agree": 2, "disagree": 0}, "on_each_pair's_order": {"agree": 1, "disagree": 0}}, "PW6B95-D3(BJ) against ωB97M-V": {"on_each_member's_sign": {"agree": 2, "disagree": 0}, "on_each_pair's_order": {"agree": 1, "disagree": 0}, "mean_difference": -0.9, "mean_absolute_difference_as_percent_of_the_mean_size": 2.5, "mean_absolute_difference_in_changes_between_members_as_percent_of_their_mean_size": 7.4}, "PBE0-D3(BJ) against ωB97M-V": {"on_each_member's_sign": {"agree": 2, "disagree": 0}, "on_each_pair's_order": {"agree": 1, "disagree": 0}, "mean_difference": -5.15, "mean_absolute_difference_as_percent_of_the_mean_size": 4.4, "mean_absolute_difference_in_changes_between_members_as_percent_of_their_mean_size": 10.1}, "r²SCAN-D4 against ωB97M-V": {"on_each_member's_sign": {"agree": 2, "disagree": 0}, "on_each_pair's_order": {"agree": 1, "disagree": 0}, "mean_difference": -2.45, "mean_absolute_difference_as_percent_of_the_mean_size": 2.1, "mean_absolute_difference_in_changes_between_members_as_percent_of_their_mean_size": 2.7}}}]}